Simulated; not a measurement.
{"property": "how strain changes a point defect's energies", "host": "monoclinic HfO2", "formula": "HfO2", "defect": "F on a site of O paired with La on a site of Hf", "symbol": "F_O–La_Hf", "method": "Plane-wave PAW DFT, in a supercell of 144 sites with one k-point away from Γ, Gaussian smearing of 0.01 eV and no symmetry, at 0 K and without vibrations, dispersion or spin–orbit coupling. Each charge starts from its own lowest site, structure and spin, which a search of many sites, rebonded shapes and random moves had found in r²SCAN and HSE06, without strain and with an older build. HSE06 relaxed the atoms to 0.005 eV/Å without strain, and to 0.01 at each strain of the series. DD-r²SCAN and r²SCAN each moved the atoms again, without strain. Each method has its own lattice and elastic constants, and its cutoff's middle is 510 eV in HSE06, 570 eV in DD-r²SCAN and 570 eV in r²SCAN. DD-r²SCAN is a dielectric-dependent global hybrid on r²SCAN, whose 22.0% of exact exchange is the inverse of r²SCAN's optical permittivity. Each relaxed cell was searched for lower electronic states, with an open shell's net spin held. A strained one starts from the unstrained structure and magnetic order, so another form may come lower under strain. Dipoles come from the stress less the perfect supercell's, averaged over the defect's own symmetry. Charged formation energies have Kumagai and Oba's correction, with r²SCAN's static permittivity and its slope in the strain. Their dipoles take the band edge's own slope, in place of the program's estimated offset.", "known_error": "Against measurements, and as a share of their mean size, HSE06 missed the volumes of 12 dopants in Si, Ge, GaAs and diamond by 20% on average, the pressure shifts of 16 levels in Si, Ge, GaAs and InP by 19%, and the traceless dipoles of 6 defects in Si and diamond by 26%, with every clear sign right. Most of those levels' shifts are largely the band's own. No other host was checked, and so no oxide or nitride.", "definitions": "Strain and stress are positive in tension. The conventional cell's a lies along x and its b in the plane of x and y, and tensors are listed as xx, yy, zz, yz, xz and xy. The elastic dipole is minus the formation energy's slope in the strain, with the atoms' chemical potentials fixed. The relaxation volume is that energy's slope in the pressure, where 1 Å³ is 6.24 meV/GPa. It's the crystal's change of volume at a fixed number of sites. An atom's listed neighbours are only its nearest, and may leave out bonds that are over about a tenth longer. A charged defect's values depend on where its electrons go, and have the Fermi level tied to the valence band's top unless they name the conduction band. Where a strain splits either edge, dipoles and slopes take its mean, while the series takes the highest valence state and the lowest conduction one. Under biaxial strain the crystal is a film on the named plane with a free face, and under uniaxial stress a bar along the named direction with free sides, both by linear elasticity. The values hold only for the printed form and its copies under the host's symmetry. Any form on an unlike site or along an unlike bond wasn't strained, though it can lie close in energy and have slopes of the other sign.", "notes": ["By the search it can also take the charge +2, at which it wasn't strained.", "All the methods share a supercell and k-point that needn't have the host's symmetry. Where an unpaired electron has nearly equal orbitals to choose from, that can pick one or turn the dipole."], "host_crystal": {"space_group": "P2_1/c", "a_b_c_Å": {"HSE06": [5.127, 5.174, 5.302], "DD-r²SCAN": [5.102, 5.164, 5.274], "r²SCAN": [5.113, 5.182, 5.295]}, "β_in_HSE06_degrees": 99.6, "volume_per_atom_Å3": {"HSE06": 11.56, "DD-r²SCAN": 11.42, "r²SCAN": 11.53}, "bulk_modulus_GPa": {"HSE06": 209, "DD-r²SCAN": 202, "r²SCAN": 195}, "elastic_constants_in_HSE06_GPa": {"C11": 358, "C12": 180, "C13": 107, "C15": 45, "C22": 421, "C23": 174, "C25": -9, "C33": 305, "C35": 2, "C44": 97, "C46": -11, "C55": 101, "C66": 141}, "band_gap_eV": {"HSE06": 5.72, "DD-r²SCAN": 6.59, "r²SCAN": 4.59}, "gap_under_pressure_meV_per_GPa": {"HSE06": 0.4, "DD-r²SCAN": 7.8, "r²SCAN": 5.4}, "dipole_to_add_per_unit_charge_for_the_conduction_band_in_HSE06_eV": [0.9, 1.7, -2.1, 0.0, -2.7, 0.0]}, "states": [{"charge": 1, "net_spin_μB": 1, "structure_in_HSE06": {"point_group_within_0.04_Å": "1", "in_words": "One La has 6 O at 2.28 to 2.43 Å and 1 F at 2.32 Å, and lies 0.20 Å from a site of Hf, which in the perfect crystal has 7 neighbours at a mean 2.15 Å. One F has 2 Hf at 2.08 to 2.23 Å, 1 La at 2.32 Å and 1 O at 2.43 Å, and lies 0.20 Å from a site of O, which in the perfect crystal has 3 neighbours at a mean 2.08 Å. The host's other largest moves are O by 0.50 Å. The largest moments, in μB, are 0.45 on O and 0.42 on O.", "nearest_atoms_Å": ["La -0.59 -0.93 0.34", "F 0.60 0.92 -0.37", "Hf 2.39 1.94 -0.06", "Hf -0.25 1.48 -2.35", "O -1.47 -2.38 -1.19", "O -1.88 -2.43 1.61", "O 1.54 -1.82 0.73", "O 0.17 -0.05 2.38", "O -2.29 0.40 1.41", "O -1.76 0.34 -1.36", "O 1.52 2.51 -1.95", "O 3.40 -2.23 1.61"]}, "Bader_charges_and_volumes_in_HSE06": "La +2.22 e and 16.5 Å³; F -0.81 e and 11.2 Å³; the perfect host's Hf +2.77 e and 9.8 Å³; the perfect host's O -1.39 e and 12.5 Å³", "elastic_dipole_eV": {"HSE06": [15.3, 23.4, 20.3, 0.1, 3.6, 5.8], "DD-r²SCAN": [14.7, 24.4, 17.9, 0.3, 4.4, 5.8], "r²SCAN": [14.6, 23.4, 17.6, 0.0, 4.2, 5.7]}, "relaxation_volume_Å3": {"HSE06": 13.9, "DD-r²SCAN": 12.6, "r²SCAN": 12.9}, "relaxation_volume_with_the_Fermi_level_at_the_conduction_band_Å3": {"HSE06": 13.9, "DD-r²SCAN": 13.8, "r²SCAN": 13.8}, "slopes_of_the_formation_energy": {"meV_per_%_of_biaxial_strain": {"(0 0 1)": {"HSE06": -188, "DD-r²SCAN": -207, "r²SCAN": -198}}, "meV_per_%_of_strain_under_uniaxial_stress": {"[1 0 0]": {"HSE06": -20, "DD-r²SCAN": -14, "r²SCAN": -17}}}}, {"charge": 0, "net_spin_μB": 0, "structure_in_HSE06": {"point_group_within_0.1_Å": "1", "in_words": "One La has 6 O at 2.24 to 2.42 Å and 1 F at 2.45 Å, and lies 0.15 Å from a site of Hf, which in the perfect crystal has 7 neighbours at a mean 2.15 Å. One F has 2 Hf at 2.17 Å and 1 La at 2.45 Å, and lies 0.23 Å from a site of O, which in the perfect crystal has 3 neighbours at a mean 2.08 Å.", "nearest_atoms_Å": ["La -0.40 0.40 -1.09", "F 0.41 -0.42 1.07", "Hf -0.99 -1.96 1.68", "Hf 2.20 0.81 1.23", "O 1.50 1.45 -0.58", "O 0.75 -1.41 -1.75", "O -1.25 1.91 -2.57", "O -1.67 1.95 0.26", "O -2.05 -0.91 0.10", "O -1.66 -0.83 -2.76"]}, "Bader_charges_and_volumes_in_HSE06": "La +2.20 e and 16.3 Å³; F -0.82 e and 11.8 Å³", "elastic_dipole_eV": {"HSE06": [21.7, 21.4, 16.8, 0.5, 3.0, 0.3], "DD-r²SCAN": [21.9, 22.6, 15.9, 0.6, 3.7, 0.2], "r²SCAN": [21.3, 21.8, 15.4, 0.6, 3.5, 0.4]}, "relaxation_volume_Å3": {"HSE06": 14.5, "DD-r²SCAN": 14.2, "r²SCAN": 14.3}, "slopes_of_the_formation_energy": {"meV_per_%_of_biaxial_strain": {"(0 0 1)": {"HSE06": -266, "DD-r²SCAN": -283, "r²SCAN": -273}}, "meV_per_%_of_strain_under_uniaxial_stress": {"[1 0 0]": {"HSE06": -99, "DD-r²SCAN": -98, "r²SCAN": -95}}}}, {"charge": -2, "net_spin_μB": 0, "structure_in_HSE06": {"point_group_within_0.1_Å": "1", "in_words": "One La has 6 O at 2.23 to 2.53 Å and 1 F at 2.42 Å, and lies 0.30 Å from a site of Hf, which in the perfect crystal has 7 neighbours at a mean 2.15 Å. One F lies between the sites, with 1 Hf at 2.07 Å, 2 O at 2.30 to 2.44 Å, 1 Hf at 2.39 Å and 1 La at 2.42 Å. A site of O, which in the perfect crystal has 3 neighbours at a mean 2.08 Å, is empty, with 1 La at 1.81 Å and 2 Hf at 2.05 to 2.19 Å from its middle.", "nearest_atoms_Å": ["La 0.90 0.93 0.45", "F -0.28 -0.95 -0.51", "Hf -1.81 -1.48 0.78", "Hf -1.39 0.65 -1.90", "O -0.05 2.85 1.07", "O -0.08 -0.72 -2.79", "O 1.92 -0.57 1.88", "O 0.28 1.75 -1.66", "O -0.09 -2.73 1.16", "O 2.30 2.17 2.07", "O 2.35 -0.58 -0.93", "O 2.74 2.22 -0.71"]}, "Bader_charges_and_volumes_in_HSE06": "La +2.07 e and 17.1 Å³; F -0.84 e and 10.4 Å³", "elastic_dipole_eV": {"HSE06": [21.2, 19.1, 17.5, 0.4, 4.0, -2.8], "DD-r²SCAN": [23.1, 19.7, 21.4, 0.4, 4.2, -3.0], "r²SCAN": [22.5, 19.4, 20.2, 0.3, 3.8, -2.7]}, "relaxation_volume_Å3": {"HSE06": 14.2, "DD-r²SCAN": 16.6, "r²SCAN": 16.6}, "relaxation_volume_with_the_Fermi_level_at_the_conduction_band_Å3": {"HSE06": 14.1, "DD-r²SCAN": 14.1, "r²SCAN": 14.9}, "slopes_of_the_formation_energy": {"meV_per_%_of_biaxial_strain": {"(0 0 1)": {"HSE06": -228, "DD-r²SCAN": -212, "r²SCAN": -214}}, "meV_per_%_of_strain_under_uniaxial_stress": {"[1 0 0]": {"HSE06": -97, "DD-r²SCAN": -115, "r²SCAN": -111}}}}], "levels": [{"transition": "(+1/0)", "notes": ["These charges' lowest forms are different centres, on unlike sites, along unlike axes or with their parts exchanged. So this level and its shifts hold only if the defect can move from one to the other.", "In r²SCAN it lies outside the gap."], "above_the_valence_band_eV": {"HSE06": 0.53, "DD-r²SCAN": 0.99, "r²SCAN": -0.03}, "growth_of_its_distance_from_the_valence_band_meV_per_GPa": {"HSE06": 4, "DD-r²SCAN": 10, "r²SCAN": 9}, "growth_of_its_distance_from_the_conduction_band_meV_per_GPa": {"HSE06": -3, "DD-r²SCAN": -2, "r²SCAN": -3}}, {"transition": "(0/-2)", "notes": ["These charges' lowest forms are different centres, on unlike sites, along unlike axes or with their parts exchanged. So this level and its shifts hold only if the defect can move from one to the other.", "In r²SCAN it lies outside the gap."], "above_the_valence_band_eV": {"HSE06": 5.59, "DD-r²SCAN": 6.1, "r²SCAN": 4.73}, "growth_of_its_distance_from_the_valence_band_meV_per_GPa": {"HSE06": -1, "DD-r²SCAN": 8, "r²SCAN": 7}, "growth_of_its_distance_from_the_conduction_band_meV_per_GPa": {"HSE06": 1, "DD-r²SCAN": 0, "r²SCAN": -2}}], "agreement_of_the_methods": "Each of the defect's volumes and slopes has 3 methods. Of the 13 that aren't close to zero, they differ on the sign of 1 (the shift of (0/-2) from the valence band), and their range is a median 9% of the largest size. They differ on the order of the charges' volumes.", "series_in_HSE06": {"hydrostatic_pressure": {"volume_change_%": [-1.5, 0.0, 1.5], "pressure_GPa": [3.05, 0.0, -3.16], "band_gap_eV": [5.732, 5.718, 5.723], "charge_+1": {"change_in_formation_energy_meV": [246, 0, -289], "the_same_at_the_conduction_band_meV": [260, 0, -284], "mean_distance_from_La_to_its_6_nearest_O_Å": [2.345, 2.358, 2.373], "mean_distance_from_F_to_its_2_nearest_Hf_Å": [2.152, 2.155, 2.163]}, "charge_0": {"change_in_formation_energy_meV": [270, 0, -289], "mean_distance_from_La_to_its_6_nearest_O_Å": [2.325, 2.336, 2.348], "mean_distance_from_F_to_its_2_nearest_Hf_Å": [2.161, 2.172, 2.186]}, "charge_-2": {"change_in_formation_energy_meV": [301, 0, -259], "mean_distance_from_La_to_its_4_nearest_O_Å": [2.331, 2.339, 2.348], "mean_distance_from_F_to_its_1_nearest_Hf_Å": [2.063, 2.069, 2.077]}, "(+1/0)_between_different_centres_above_the_valence_band_eV": [0.552, 0.528, 0.528], "(0/-2)_between_different_centres_above_the_valence_band_eV": [5.602, 5.586, 5.601]}, "biaxial_strain_on_(0 0 1)": {"strain_%": [-2.0, -1.0, 0.0, 1.0, 2.0], "stress_GPa": [-8.91, -4.41, 0.0, 4.24, 8.28], "volume_change_per_unit_strain": 1.08, "band_gap_eV": [5.882, 5.782, 5.718, 5.67, 5.63], "rise_of_the_valence_top_beyond_its_mean_slope_meV": [-37, -8, 0, -7, -28], "charge_+1": {"change_in_formation_energy_meV": [324, 177, 0, -195, -403], "the_same_at_the_conduction_band_meV": [488, 241, 0, -243, -491], "mean_distance_from_La_to_its_6_nearest_O_Å": [2.349, 2.352, 2.358, 2.365, 2.371], "mean_distance_from_F_to_its_2_nearest_Hf_Å": [2.142, 2.15, 2.155, 2.161, 2.166]}, "charge_0": {"change_in_formation_energy_meV": [487, 260, 0, -268, -540], "mean_distance_from_La_to_its_6_nearest_O_Å": [2.322, 2.327, 2.336, 2.347, 2.358], "mean_distance_from_F_to_its_2_nearest_Hf_Å": [2.132, 2.151, 2.172, 2.194, 2.218]}, "charge_-2": {"change_in_formation_energy_meV": [465, 229, 0, -227, -450], "mean_distance_from_La_to_its_4_nearest_O_Å": [2.336, 2.337, 2.339, 2.343, 2.346], "mean_distance_from_F_to_its_1_nearest_Hf_Å": [2.079, 2.072, 2.069, 2.068, 2.069]}, "(+1/0)_between_different_centres_above_the_valence_band_eV": [0.692, 0.61, 0.528, 0.454, 0.391], "(0/-2)_between_different_centres_above_the_valence_band_eV": [5.575, 5.571, 5.586, 5.607, 5.631], "notes": ["At +2%, (0/-2) lies in the conduction band, so the charge -2 isn't stable in the gap there, though the supercell holds it."]}, "uniaxial_stress_along_[1 0 0]": {"strain_%": [-1.0, 0.0, 1.0], "stress_GPa": [-2.48, 0.0, 2.59], "volume_change_per_unit_strain": 0.49, "band_gap_eV": [5.737, 5.718, 5.7], "charge_+1": {"change_in_formation_energy_meV": [13, 0, -27], "the_same_at_the_conduction_band_meV": [32, 0, -46], "mean_distance_from_La_to_its_6_nearest_O_Å": [2.355, 2.358, 2.362], "mean_distance_from_F_to_its_2_nearest_Hf_Å": [2.156, 2.155, 2.156]}, "charge_0": {"change_in_formation_energy_meV": [93, 0, -105], "mean_distance_from_La_to_its_6_nearest_O_Å": [2.332, 2.336, 2.34], "mean_distance_from_F_to_its_2_nearest_Hf_Å": [2.164, 2.172, 2.181]}, "charge_-2": {"change_in_formation_energy_meV": [97, 0, -98], "mean_distance_from_La_to_its_4_nearest_O_Å": [2.339, 2.339, 2.34], "mean_distance_from_F_to_its_1_nearest_Hf_Å": [2.067, 2.069, 2.072]}, "(+1/0)_between_different_centres_above_the_valence_band_eV": [0.608, 0.528, 0.45], "(0/-2)_between_different_centres_above_the_valence_band_eV": [5.588, 5.586, 5.59]}}, "run_times": ["HSE06 relaxation and search for lower states of the perfect supercell, in the DFT code (144 atoms): 42 s on one H200.", "HSE06 relaxation and search for lower states, in the DFT code, 3 runs (144 atoms): 42 to 53 s each on one H100.", "HSE06 relaxations and searches for lower states under strain of the perfect supercell, in the DFT code, 2 runs (144 atoms): 76 to 92 s each on one H200.", "HSE06 relaxations and searches for lower states under strain of the perfect supercell, in the DFT code (144 atoms): 138 s on one H100.", "HSE06 relaxations and searches for lower states under strain, in the DFT code, 3 runs (144 atoms): 277 to 372 s each on one H100.", "DD-r²SCAN relaxation and search for lower states of the perfect supercell, in the DFT code (144 atoms): 56 s on one H200.", "DD-r²SCAN relaxation and search for lower states, in the DFT code, 3 runs (144 atoms): 58 to 89 s each on one H100.", "r²SCAN relaxation and search for lower states of the perfect supercell, in the DFT code (144 atoms): 178 s on 16 vCPUs (AMD EPYC).", "r²SCAN relaxation and search for lower states, in the DFT code, 3 runs (144 atoms): 273 to 591 s each on 16 vCPUs (AMD EPYC 9755)."]}